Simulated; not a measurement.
{"formula": "ZnOs2O6", "space_group": "P4_2/mnm", "property": "altermagnetism and spin splitting", "method": {"name": "r²SCAN", "program": "dft", "known_error": "Its classing of a given order agreed with a second analysis for all 137 antiferromagnets in our tests, so it is as sure as the calculated order and structure."}, "notes": ["The values leave out spin–orbit coupling.", "The remaining notes are on the crystal's structure and ground state.", "The ground state's two gaps alone don't show whether spin–orbit coupling has inverted the bands.", "The magnetic orders were compared without spin–orbit coupling, which is strong on Os, and can change which is lowest.", "r²SCAN can choose the wrong magnetic order, or give one to a crystal that really has none."], "caution": "The crystal's structure or ground state is in some doubt; see the notes after the results.", "values": {"is_altermagnet": false, "largest_spin_moment_within_a_sphere_μB": 1.02, "best_other_order_less_best_altermagnet_meV_per_magnetic_atom": -27}, "structure": {"cell": {"a": 4.603, "c": 9.201}, "sites": [["Zn", "2a", 0, 0, 0], ["Os", "4e", 0, 0, 0.3297], ["O", "4f", 0.3177, 0.3177, 0], ["O", "8j", 0.2982, 0.2982, 0.3238]], "relaxed_in": "r²SCAN", "starting_structure": "a guess, made by putting other elements into another crystal's structure, and relaxing or resizing it with learned potentials"}, "ground_state": {"method": "r²SCAN", "program": "dft", "energy_above_hull_meV_per_atom": 0, "magnetic_order": "antiferromagnetic"}, "notes_on_the_results": {"notes": ["In the calculated order, spins are opposed in all of the Os–Os pairs at 3.13 Å and in all at 3.57 Å. The real crystal's pattern can be another.", "It isn't an altermagnet, since an inversion takes one spin's atoms to the other's, which makes the two spins' bands the same at every k-point. Of the orders that were searched, the best altermagnet lies 27 meV per Os higher. That compares the best order of each sort on the structure and k-points of the search's rougher runs, and so leaves out what each gains by relaxing.", "The remaining notes are on the crystal's structure and ground state.", "Against the structure on which the magnetic orders were first compared, the lowest one's relaxation strains the crystal by up to 1.2%.", "Without a U, the gap in r²SCAN of a compound with moments on an open d shell can be several times too narrow."]}}